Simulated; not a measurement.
{"series": "Thermal ALD on Mo(111) with O3 and then H2", "what_changes": "the metal's precursor", "about": "These values are gathered from the members' own records, and the series may have further members that aren't given here. A pair of members is compared in the methods that have both. The methods disagree on it if two put it in opposite orders, each by more than any stated margin, and it's otherwise too close to tell if one is within that margin. Signs are counted likewise. A percentage is null where the mean size is within the margin. Agreement between methods doesn't show that they're right.", "quantities": [{"quantity": "the lowest temperature at which the film grows, limited or not, in K", "methods_and_checks": ["Our own mean-field simulations of thermal ALD on one face of the film, every 25 °C from 50 to 650 °C, with rate constants from plane-wave DFT: rev-vdW-DF2's structures and vibrations, and each functional's single points. Doses are 10 Pa of the precursor for 2 s and 100 Pa of each co-reactant for 10 s. optB88-vdW is close kin to rev-vdW-DF2, and RPBE has no dispersion, which can give a molecule a false barrier to landing. The model has only the film's own surface and buries free carbon only where a quantity says so, so it can miss the decomposition that ends a real window. It assumes that by-products never return, so that an uphill cycle can run, that a dose of Si or B limits itself, and that just one layer of a compound film can react in a cycle, and mixes freely. It also assumes that H and a co-reactant's own species don't crowd the precursor's, though in DFT's layers they do. Many windows rest on that, so a note gives rev-vdW-DF2's value with shared crowding where it differs. Each cycle has its own list of steps, whose choice can change a carbon-bearing precursor's growth hundreds of times, and decide whether there is any. A full layer can jam, since a step's products need their whole size in it, which can give a false lack of growth. Growth can be very sensitive to those sizes: making one residue 7% smaller cut one cycle's a hundredfold, and giving fragments that differ only in H their own sizes, in place of one, moved some onsets by over 200 K, in several functionals alike. Growth counts as the film's where it's near its composition, the precursor doesn't go on depositing with its residues, and no one foreign solid stays favoured, with over one atom a nm² of its foreign elements on the face, through all the doses (in unlimited growth, the precursor's) of the last cycle, or of most of the last ones where they swing. One usually is after some dose, so a real film may be impure. Growth doesn't count as self-limited where a longer dose of the precursor, or of a co-reactant with Al or Zn, was found to raise the deposit steeply, to several layers. All four functionals put every checked deposition from a halide, a carbonyl or RuO4 too far uphill, by about half of its enthalpy's mean size, so a lack of growth, or etching, may be false even where they agree. This model missed our pass mark against published processes (70% of each outcome right, and temperatures within 50 K, better than guessing their median and 75% in order). So did an earlier version, whose cases guided its changes. It ran at its own doses, on flat faces, and is fitted to no case, but wasn't built blind to any. Growth counted, self-limited or not, at any temperature that the paper tried, unless one foreign solid stayed favoured. The figures are rev-vdW-DF2's. Its new cases are too few for a pass. Of 6 processes that grew the metal, it grew it in 3, but all of those are just old cases with one more dose. In 6 that grew an oxide or a nitride, it grew no metal, but nothing else either. For 7 precursors, its temperatures of decomposition were a mean 219 K from the published ones (42% of the absolute temperature; +162 K with its sign), or 120 K (23%; +40 K) if their carbon can become graphite, against 85 K for guessing their median. Many of the published ones are only upper bounds, and one is disputed. On the old cases, which are no test of the changes, it grew the metal in 19 of the 24 that did (RPBE in 4, and rev-vdW-DF2 in 2 if every adsorbate crowds every other), and wrongly in 3 of the 11 that didn't. It was off by 78 K (16%; +58 K) in 18 lowest reported temperatures of growth, against 47 K for guessing, and by 267 K (50%; +255 K) in 8 of decomposition, or 126 K (24%; +37 K) with graphite, against 86 K. Temperatures outside 50 to 650 °C count as those ends, and without graphite 9 of the 15 precursors didn't decompose below 650 °C. Most of the processes that grew the metal burn the ligands of Ru, Rh or Ir, and none confirms the model's growth from a chloride, or of a silicide or an aluminide. The model also missed our pass mark on published processes for Co, Cu, Ni, Pt, W and four nitrides, with no silicide or aluminide among them. They were listed beforehand, but the model was then changed after runs on closely related cycles, and a few weren't calculated. In rev-vdW-DF2 it grew the metal in 13 of 15 that did (7 if every adsorbate crowds every other, and 4 in RPBE), though two of those were only a Cu precursor's own decomposition. The count stayed at 13 until more of nitrogen's steps were added, which made it 14, but that came after these results had been seen, so the gain is no test. It grew the metal in just 2 of 12 more that had been set aside as poorer tests. It grew a conducting nitride in 2 of 10 that did, and only from 450 °C. Of 28 that gave an oxide, another nitride or nothing, it wrongly grew the conductor in 11 (4 with that crowding), and nothing in 14. With O₂ or O₃ as the only co-reactant, all 12 processes of Co, Cu, Ni and W really gave oxides, but it gave the metal in 7. It was off by a mean 122 K (23% of the absolute temperature; +89 K with its sign) in 11 lowest reported temperatures of growth, most of all on the nitrides, against 79 K for guessing their median. In 11 temperatures of decomposition, many only bounds and none on Cu or Ni, it was off by 264 K (51%; +264 K), or 135 K (26%; +84 K) with graphite, against 66 K. Those figures count as 650 °C the 2 that didn't grow below that, and the 7 that didn't decompose (1 with graphite)."], "members": [{"member": "Mo((CH3)3CN)2(N(CH3)2)2", "note": "None up to 923 K in RPBE. With shared crowding, 898 K. At 400 °C rev-vdW-DF2 favours solid MoC after Mo((CH3)3CN)2(N(CH3)2)2, by 0.28 eV an atom; and MoO2 after O3, by 1.52 eV an atom. The model keeps such atoms on top, for another dose to remove, so a real film may be less pure, or that solid. The precursor's carbon has no sink in the model's main runs, so any that stays shuts the face, and limits the growth by assumption. A lack of deposition by the precursor alone, or a window's upper end, is therefore no sign that it's stable. In the other limit, if its carbon can also become graphite with no barrier, which may be too easy, the precursor alone first goes on depositing at 225 °C in rev-vdW-DF2. Only bare C atoms and chains become graphite, so any other fragments can jam the face, and delay that by over 100 K. MoO3 leaves as fast as its vapour pressure in the model allows at 625 to 650 °C in rev-vdW-DF2; 300 to 375 °C in RPBE. That rate is an upper bound, and the pressure can be several powers of ten off, so any etching, onset or end of growth there is unsure. At 325 °C in RPBE the cycles don't settle, but swing, and their mean is given. Such swings need the model's uniform layer, and may not be real. Up to 400 °C the film is etched as MoO3 in only some functionals (325 to 400 °C in RPBE), so that may be their error. At 325 °C that gas's vapour pressure is about 1e-17 Pa in rev-vdW-DF2, 1e-21 Pa in r²SCAN+rVV10, 1e-19 Pa in optB88-vdW and 1e-6 Pa in RPBE. Near or below the simulated amounts of O*, DFT's layers rebuild the face or react, so their saturation is unsure, and a real face may go on reacting.", "rev-vdW-DF2": 648.0, "r²SCAN+rVV10": 648.0, "optB88-vdW": 698.0}, {"member": "Mo(C6H6)2", "note": "None up to 923 K in RPBE. With shared crowding, 798 K. The cycles already deposit from 523 K in rev-vdW-DF2 (solid MoO2), 573 K in r²SCAN+rVV10 (solid MoO2) and 548 K in optB88-vdW (solid MoO2), and only the favouring of that solid keeps this from counting. How much of it would form wasn't calculated. At 350 °C rev-vdW-DF2 favours solid C after Mo(C6H6)2, by 0.86 eV an atom; and MoO2 after O3, by 1.56 eV an atom. The model keeps such atoms on top, for another dose to remove, so a real film may be less pure, or that solid. The precursor's carbon has no sink in the model's main runs, so any that stays shuts the face, and limits the growth by assumption. A lack of deposition by the precursor alone, or a window's upper end, is therefore no sign that it's stable. In the other limit, if its carbon can also become graphite with no barrier, which may be too easy, the precursor alone first goes on depositing at 250 °C in rev-vdW-DF2. Only bare C atoms and chains become graphite, so any other fragments can jam the face, and delay that by over 100 K. MoO3 leaves as fast as its vapour pressure in the model allows at 625 to 650 °C in rev-vdW-DF2; 300 to 375 °C in RPBE. That rate is an upper bound, and the pressure can be several powers of ten off, so any etching, onset or end of growth there is unsure. At 325 °C in RPBE the cycles don't settle, but swing, and their mean is given. Such swings need the model's uniform layer, and may not be real. Up to 400 °C the film is etched as MoO3 in only some functionals (325 to 400 °C in RPBE), so that may be their error. At 325 °C that gas's vapour pressure is about 1e-17 Pa in rev-vdW-DF2, 1e-21 Pa in r²SCAN+rVV10, 1e-19 Pa in optB88-vdW and 1e-6 Pa in RPBE. Near or below the simulated amounts of O*, DFT's layers rebuild the face or react, so their saturation is unsure, and a real face may go on reacting.", "rev-vdW-DF2": 573.0, "r²SCAN+rVV10": 623.0, "optB88-vdW": 623.0}, {"member": "Mo(CH2CHCH2)Cp(CO)2", "note": "With shared crowding, 898 K. The cycles already deposit from 598 K in r²SCAN+rVV10 (solid MoO2) and 548 K in optB88-vdW (solid MoO2), and only the favouring of that solid keeps this from counting. How much of it would form wasn't calculated. At 350 °C rev-vdW-DF2 favours solid C after Mo(CH2CHCH2)Cp(CO)2, by 0.54 eV an atom; and MoO2 after O3, by 1.56 eV an atom. The model keeps such atoms on top, for another dose to remove, so a real film may be less pure, or that solid. As the precursor lands, a ligand already lets go of much of its hold on the metal, so its binding includes that, and its first barriers aren't those of the whole molecule. Whether a search finds such a form is partly chance, and can make similar precursors' binding differ by over 2 eV. The precursor's carbon has no sink in the model's main runs, so any that stays shuts the face, and limits the growth by assumption. A lack of deposition by the precursor alone, or a window's upper end, is therefore no sign that it's stable. In the other limit, if its carbon can also become graphite with no barrier, which may be too easy, the precursor alone first goes on depositing at 150 °C in rev-vdW-DF2. Only bare C atoms and chains become graphite, so any other fragments can jam the face, and delay that by over 100 K. MoO3 leaves as fast as its vapour pressure in the model allows at 625 to 650 °C in rev-vdW-DF2; 300 to 375 °C in RPBE. That rate is an upper bound, and the pressure can be several powers of ten off, so any etching, onset or end of growth there is unsure. At 325 °C in RPBE the cycles don't settle, but swing, and their mean is given. Such swings need the model's uniform layer, and may not be real. Up to 400 °C the film is etched as MoO3 in only some functionals (350 to 400 °C in RPBE), so that may be their error. At 350 °C that gas's vapour pressure is about 1e-16 Pa in rev-vdW-DF2, 1e-20 Pa in r²SCAN+rVV10, 1e-17 Pa in optB88-vdW and 1e-5 Pa in RPBE. Near or below the simulated amounts of O*, DFT's layers rebuild the face or react, so their saturation is unsure, and a real face may go on reacting.", "rev-vdW-DF2": 573.0, "r²SCAN+rVV10": 623.0, "optB88-vdW": 623.0, "RPBE": 573.0}, {"member": "Mo(CO)6", "note": "None up to 923 K in rev-vdW-DF2, r²SCAN+rVV10, optB88-vdW and RPBE. How much of it would form wasn't calculated. At 175 to 200 °C in RPBE the deposit rises in step with the precursor's dose, though the precursor alone deposits almost nothing. That run has only the shared steps, and may crowd the precursor's own O, N or Si differently, so either result may be false. The precursor's carbon has no sink in the model's main runs, so any that stays shuts the face, and limits the growth by assumption. A lack of deposition by the precursor alone, or a window's upper end, is therefore no sign that it's stable. In the other limit, if its carbon can also become graphite with no barrier, which may be too easy, the precursor alone first goes on depositing at 100 °C in rev-vdW-DF2. Only bare C atoms and chains become graphite, so any other fragments can jam the face, and delay that by over 100 K. In r²SCAN+rVV10 the equations couldn't be integrated at some temperatures up to 400 °C, which count as giving no growth. MoO3 leaves as fast as its vapour pressure in the model allows at 625 to 650 °C in rev-vdW-DF2; 300 to 375 °C in RPBE. That rate is an upper bound, and the pressure can be several powers of ten off, so any etching, onset or end of growth there is unsure. Near or below the simulated amounts of O*, DFT's layers rebuild the face or react, so their saturation is unsure, and a real face may go on reacting."}, {"member": "Mo(N(CH3)2)4", "note": "None up to 923 K in RPBE. With shared crowding, 898 K. The cycles already deposit from 573 K in rev-vdW-DF2 (solid MoO2), 623 K in r²SCAN+rVV10 (solid MoO2) and 598 K in optB88-vdW (solid MoO2), and only the favouring of that solid keeps this from counting. How much of it would form wasn't calculated. At 375 °C rev-vdW-DF2 favours solid MoC after Mo(N(CH3)2)4, by 0.30 eV an atom; and MoO2 after O3, by 1.54 eV an atom. The model keeps such atoms on top, for another dose to remove, so a real film may be less pure, or that solid. The precursor's carbon has no sink in the model's main runs, so any that stays shuts the face, and limits the growth by assumption. A lack of deposition by the precursor alone, or a window's upper end, is therefore no sign that it's stable. In the other limit, if its carbon can also become graphite with no barrier, which may be too easy, the precursor alone first goes on depositing at 225 °C in rev-vdW-DF2. Only bare C atoms and chains become graphite, so any other fragments can jam the face, and delay that by over 100 K. MoO3 leaves as fast as its vapour pressure in the model allows at 625 to 650 °C in rev-vdW-DF2; 300 to 375 °C in RPBE. That rate is an upper bound, and the pressure can be several powers of ten off, so any etching, onset or end of growth there is unsure. Up to 400 °C the film is etched as MoO3 in only some functionals (325 to 400 °C in RPBE), so that may be their error. At 325 °C that gas's vapour pressure is about 1e-17 Pa in rev-vdW-DF2, 1e-21 Pa in r²SCAN+rVV10, 1e-19 Pa in optB88-vdW and 1e-6 Pa in RPBE. Near or below the simulated amounts of N* and O*, DFT's layers rebuild the face or react, so their saturation is unsure, and a real face may go on reacting.", "rev-vdW-DF2": 623.0, "r²SCAN+rVV10": 648.0, "optB88-vdW": 648.0}, {"member": "Mo(PhEt)2", "note": "None up to 923 K in RPBE. With shared crowding, none. The cycles already deposit from 548 K in rev-vdW-DF2 (solid MoO2), 573 K in r²SCAN+rVV10 (solid MoO2) and 548 K in optB88-vdW (solid MoO2), and only the favouring of that solid keeps this from counting. How much of it would form wasn't calculated. At 375 °C rev-vdW-DF2 favours solid MoC after Mo(PhEt)2, by 0.30 eV an atom; and MoO2 after O3, by 1.54 eV an atom. The model keeps such atoms on top, for another dose to remove, so a real film may be less pure, or that solid. At 275 and 525 °C in rev-vdW-DF2; 275 and 500 °C in optB88-vdW the deposit rises in step with the precursor's dose, though the precursor alone deposits almost nothing. That run has only the shared steps, and may crowd the precursor's own O, N or Si differently, so either result may be false. As the precursor lands, a ligand already lets go of much of its hold on the metal, so its binding includes that, and its first barriers aren't those of the whole molecule. Whether a search finds such a form is partly chance, and can make similar precursors' binding differ by over 2 eV. The precursor's carbon has no sink in the model's main runs, so any that stays shuts the face, and limits the growth by assumption. A lack of deposition by the precursor alone, or a window's upper end, is therefore no sign that it's stable. In the other limit, if its carbon can also become graphite with no barrier, which may be too easy, the precursor alone first goes on depositing at 50 °C in rev-vdW-DF2. Only bare C atoms and chains become graphite, so any other fragments can jam the face, and delay that by over 100 K. MoO3 leaves as fast as its vapour pressure in the model allows at 625 to 650 °C in rev-vdW-DF2; 300 to 375 °C in RPBE. That rate is an upper bound, and the pressure can be several powers of ten off, so any etching, onset or end of growth there is unsure. Growth counts as self-limited at 425 to 550 °C in r²SCAN+rVV10; 425 to 475 °C in optB88-vdW, though it's unlimited at a lower temperature. Only thresholds tell the two apart, so it may still rise in step with the dose. Growth counts as self-limited at 400 to 475 °C in rev-vdW-DF2, but may not be saturated, since at up to 100 K less the deposit rises steeply with a longer dose. At 325 °C in RPBE the cycles don't settle, but swing, and their mean is given. Such swings need the model's uniform layer, and may not be real. Up to 400 °C the film is etched as MoO3 in only some functionals (325 to 400 °C in RPBE), so that may be their error. At 325 °C that gas's vapour pressure is about 1e-17 Pa in rev-vdW-DF2, 1e-21 Pa in r²SCAN+rVV10, 1e-19 Pa in optB88-vdW and 1e-6 Pa in RPBE. Near or below the simulated amounts of O*, DFT's layers rebuild the face or react, so their saturation is unsure, and a real face may go on reacting.", "rev-vdW-DF2": 598.0, "r²SCAN+rVV10": 648.0, "optB88-vdW": 698.0}, {"member": "MoCp(CO)2(NO)", "note": "With shared crowding, 898 K. The cycles already deposit from 548 K in rev-vdW-DF2 (solid MoO2), 573 K in r²SCAN+rVV10 (solid MoO2) and 548 K in optB88-vdW (solid MoO2), and only the favouring of that solid keeps this from counting. How much of it would form wasn't calculated. At 375 °C rev-vdW-DF2 favours solid C after MoCp(CO)2(NO), by 0.74 eV an atom; and MoO2 after O3, by 1.54 eV an atom. The model keeps such atoms on top, for another dose to remove, so a real film may be less pure, or that solid. As the precursor lands, a ligand already lets go of much of its hold on the metal, so its binding includes that, and its first barriers aren't those of the whole molecule. Whether a search finds such a form is partly chance, and can make similar precursors' binding differ by over 2 eV. The precursor's carbon has no sink in the model's main runs, so any that stays shuts the face, and limits the growth by assumption. A lack of deposition by the precursor alone, or a window's upper end, is therefore no sign that it's stable. In the other limit, if its carbon can also become graphite with no barrier, which may be too easy, the precursor alone first goes on depositing at 300 °C in rev-vdW-DF2. Only bare C atoms and chains become graphite, so any other fragments can jam the face, and delay that by over 100 K. MoO3 leaves as fast as its vapour pressure in the model allows at 625 to 650 °C in rev-vdW-DF2; 300 to 375 °C in RPBE. That rate is an upper bound, and the pressure can be several powers of ten off, so any etching, onset or end of growth there is unsure. At 325 °C in RPBE the cycles don't settle, but swing, and their mean is given. Such swings need the model's uniform layer, and may not be real. Up to 400 °C the film is etched as MoO3 in only some functionals (375 °C in RPBE), so that may be their error. At 375 °C that gas's vapour pressure is about 1e-15 Pa in rev-vdW-DF2, 1e-18 Pa in r²SCAN+rVV10, 1e-16 Pa in optB88-vdW and 1e-4 Pa in RPBE. Near or below the simulated amounts of O*, DFT's layers rebuild the face or react, so their saturation is unsure, and a real face may go on reacting.", "rev-vdW-DF2": 598.0, "r²SCAN+rVV10": 623.0, "optB88-vdW": 623.0, "RPBE": 598.0}, {"member": "MoH2Cp2", "note": "With shared crowding, 898 K. The cycles already deposit from 548 K in rev-vdW-DF2 (solid MoO2), 548 K in r²SCAN+rVV10 (solid MoO2) and 548 K in optB88-vdW (solid MoO2), and only the favouring of that solid keeps this from counting. How much of it would form wasn't calculated. At 350 °C rev-vdW-DF2 favours solid C after MoH2Cp2, by 1.21 eV an atom; and MoO2 after O3, by 1.56 eV an atom. The model keeps such atoms on top, for another dose to remove, so a real film may be less pure, or that solid. As the precursor lands, a ligand already lets go of much of its hold on the metal, so its binding includes that, and its first barriers aren't those of the whole molecule. Whether a search finds such a form is partly chance, and can make similar precursors' binding differ by over 2 eV. The precursor's carbon has no sink in the model's main runs, so any that stays shuts the face, and limits the growth by assumption. A lack of deposition by the precursor alone, or a window's upper end, is therefore no sign that it's stable. In the other limit, if its carbon can also become graphite with no barrier, which may be too easy, the precursor alone first goes on depositing at 125 °C in rev-vdW-DF2. Only bare C atoms and chains become graphite, so any other fragments can jam the face, and delay that by over 100 K. MoO3 leaves as fast as its vapour pressure in the model allows at 625 to 650 °C in rev-vdW-DF2; 300 to 375 °C in RPBE. That rate is an upper bound, and the pressure can be several powers of ten off, so any etching, onset or end of growth there is unsure. At 325 °C in RPBE the cycles don't settle, but swing, and their mean is given. Such swings need the model's uniform layer, and may not be real. Up to 400 °C the film is etched as MoO3 in only some functionals (350 to 400 °C in RPBE), so that may be their error. At 350 °C that gas's vapour pressure is about 1e-16 Pa in rev-vdW-DF2, 1e-20 Pa in r²SCAN+rVV10, 1e-17 Pa in optB88-vdW and 1e-5 Pa in RPBE. Near or below the simulated amounts of O*, DFT's layers rebuild the face or react, so their saturation is unsure, and a real face may go on reacting.", "rev-vdW-DF2": 573.0, "r²SCAN+rVV10": 623.0, "optB88-vdW": 598.0, "RPBE": 598.0}, {"member": "MoO2(acac)2", "note": "With shared crowding, 923 K. The cycles already deposit from 748 K in RPBE (solid Mo2C), and only the favouring of that solid keeps this from counting. How much of it would form wasn't calculated. At 400 °C rev-vdW-DF2 favours solid C after MoO2(acac)2, by 0.56 eV an atom; and C after O3, by 3.17 eV an atom. The model keeps such atoms on top, for another dose to remove, so a real film may be less pure, or that solid. As the precursor lands, a ligand already lets go of much of its hold on the metal, so its binding includes that, and its first barriers aren't those of the whole molecule. Whether a search finds such a form is partly chance, and can make similar precursors' binding differ by over 2 eV. The precursor's carbon has no sink in the model's main runs, so any that stays shuts the face, and limits the growth by assumption. A lack of deposition by the precursor alone, or a window's upper end, is therefore no sign that it's stable. In the other limit, if its carbon can also become graphite with no barrier, which may be too easy, the precursor alone first goes on depositing at 475 °C in rev-vdW-DF2. Only bare C atoms and chains become graphite, so any other fragments can jam the face, and delay that by over 100 K. MoO2 or MoO3 leaves as fast as its vapour pressure in the model allows at 325 to 350 and 625 to 650 °C in RPBE. That rate is an upper bound, and the pressure can be several powers of ten off, so any etching, onset or end of growth there is unsure. At 400 °C in r²SCAN+rVV10 the cycles don't settle, but swing, and their mean is given. Such swings need the model's uniform layer, and may not be real. Up to 400 °C the film is etched as MoO3 in only some functionals (325 to 400 °C in RPBE), so that may be their error. At 325 °C that gas's vapour pressure is about 1e-17 Pa in rev-vdW-DF2, 1e-21 Pa in r²SCAN+rVV10, 1e-19 Pa in optB88-vdW and 1e-6 Pa in RPBE. In rev-vdW-DF2 at 175 to 500 and 650 °C the cycles leave over 1.5 units of adsorbed oxide on each nm². Its crowding is from DFT's layers, which from 5 or 6 units a nm² are two storeys of linked oxide, so a real face may go on oxidising. Those curves are unsure among O*, and any oxyhalides keep their footprints. Near or below the simulated amounts of O*, DFT's layers rebuild the face or react, so their saturation is unsure, and a real face may go on reacting.", "rev-vdW-DF2": 673.0, "r²SCAN+rVV10": 698.0, "optB88-vdW": 698.0, "RPBE": 798.0}], "agreement": {"margin": 25.0, "all methods but RPBE": {"on_each_member's_sign": {"agree": 8, "disagree": 0}, "on_each_pair's_order": {"agree": 5, "disagree": 0, "too_close_to_tell": 23}}, "all methods": {"on_each_member's_sign": {"agree": 8, "disagree": 0}, "on_each_pair's_order": {"agree": 5, "disagree": 0, "too_close_to_tell": 23}}, "r²SCAN+rVV10 against rev-vdW-DF2": {"on_each_member's_sign": {"agree": 8, "disagree": 0}, "on_each_pair's_order": {"agree": 6, "disagree": 0, "too_close_to_tell": 22}, "mean_difference": 34.4, "mean_absolute_difference_as_percent_of_the_mean_size": 5.7, "mean_absolute_difference_in_changes_between_members_as_percent_of_their_mean_size": 46.9}, "optB88-vdW against rev-vdW-DF2": {"on_each_member's_sign": {"agree": 8, "disagree": 0}, "on_each_pair's_order": {"agree": 10, "disagree": 0, "too_close_to_tell": 18}, "mean_difference": 43.8, "mean_absolute_difference_as_percent_of_the_mean_size": 7.2, "mean_absolute_difference_in_changes_between_members_as_percent_of_their_mean_size": 61.2}, "RPBE against rev-vdW-DF2": {"on_each_member's_sign": {"agree": 4, "disagree": 0}, "on_each_pair's_order": {"agree": 3, "disagree": 0, "too_close_to_tell": 3}, "mean_difference": 37.5, "mean_absolute_difference_as_percent_of_the_mean_size": 6.2, "mean_absolute_difference_in_changes_between_members_as_percent_of_their_mean_size": 123.1}}}, {"quantity": "the lowest temperature at which the precursor by itself goes on depositing its metal, or a carbide, nitride, oxide or phosphide of it, in K", "methods_and_checks": ["Our own mean-field simulations of thermal ALD on one face of the film, every 25 °C from 50 to 650 °C, with rate constants from plane-wave DFT: rev-vdW-DF2's structures and vibrations, and each functional's single points. Doses are 10 Pa of the precursor for 2 s and 100 Pa of each co-reactant for 10 s. optB88-vdW is close kin to rev-vdW-DF2, and RPBE has no dispersion, which can give a molecule a false barrier to landing. The model has only the film's own surface and buries free carbon only where a quantity says so, so it can miss the decomposition that ends a real window. It assumes that by-products never return, so that an uphill cycle can run, that a dose of Si or B limits itself, and that just one layer of a compound film can react in a cycle, and mixes freely. It also assumes that H and a co-reactant's own species don't crowd the precursor's, though in DFT's layers they do. Many windows rest on that, so a note gives rev-vdW-DF2's value with shared crowding where it differs. Each cycle has its own list of steps, whose choice can change a carbon-bearing precursor's growth hundreds of times, and decide whether there is any. A full layer can jam, since a step's products need their whole size in it, which can give a false lack of growth. Growth can be very sensitive to those sizes: making one residue 7% smaller cut one cycle's a hundredfold, and giving fragments that differ only in H their own sizes, in place of one, moved some onsets by over 200 K, in several functionals alike. Growth counts as the film's where it's near its composition, the precursor doesn't go on depositing with its residues, and no one foreign solid stays favoured, with over one atom a nm² of its foreign elements on the face, through all the doses (in unlimited growth, the precursor's) of the last cycle, or of most of the last ones where they swing. One usually is after some dose, so a real film may be impure. Growth doesn't count as self-limited where a longer dose of the precursor, or of a co-reactant with Al or Zn, was found to raise the deposit steeply, to several layers. All four functionals put every checked deposition from a halide, a carbonyl or RuO4 too far uphill, by about half of its enthalpy's mean size, so a lack of growth, or etching, may be false even where they agree. This model missed our pass mark against published processes (70% of each outcome right, and temperatures within 50 K, better than guessing their median and 75% in order). So did an earlier version, whose cases guided its changes. It ran at its own doses, on flat faces, and is fitted to no case, but wasn't built blind to any. Growth counted, self-limited or not, at any temperature that the paper tried, unless one foreign solid stayed favoured. The figures are rev-vdW-DF2's. Its new cases are too few for a pass. Of 6 processes that grew the metal, it grew it in 3, but all of those are just old cases with one more dose. In 6 that grew an oxide or a nitride, it grew no metal, but nothing else either. For 7 precursors, its temperatures of decomposition were a mean 219 K from the published ones (42% of the absolute temperature; +162 K with its sign), or 120 K (23%; +40 K) if their carbon can become graphite, against 85 K for guessing their median. Many of the published ones are only upper bounds, and one is disputed. On the old cases, which are no test of the changes, it grew the metal in 19 of the 24 that did (RPBE in 4, and rev-vdW-DF2 in 2 if every adsorbate crowds every other), and wrongly in 3 of the 11 that didn't. It was off by 78 K (16%; +58 K) in 18 lowest reported temperatures of growth, against 47 K for guessing, and by 267 K (50%; +255 K) in 8 of decomposition, or 126 K (24%; +37 K) with graphite, against 86 K. Temperatures outside 50 to 650 °C count as those ends, and without graphite 9 of the 15 precursors didn't decompose below 650 °C. Most of the processes that grew the metal burn the ligands of Ru, Rh or Ir, and none confirms the model's growth from a chloride, or of a silicide or an aluminide. The model also missed our pass mark on published processes for Co, Cu, Ni, Pt, W and four nitrides, with no silicide or aluminide among them. They were listed beforehand, but the model was then changed after runs on closely related cycles, and a few weren't calculated. In rev-vdW-DF2 it grew the metal in 13 of 15 that did (7 if every adsorbate crowds every other, and 4 in RPBE), though two of those were only a Cu precursor's own decomposition. The count stayed at 13 until more of nitrogen's steps were added, which made it 14, but that came after these results had been seen, so the gain is no test. It grew the metal in just 2 of 12 more that had been set aside as poorer tests. It grew a conducting nitride in 2 of 10 that did, and only from 450 °C. Of 28 that gave an oxide, another nitride or nothing, it wrongly grew the conductor in 11 (4 with that crowding), and nothing in 14. With O₂ or O₃ as the only co-reactant, all 12 processes of Co, Cu, Ni and W really gave oxides, but it gave the metal in 7. It was off by a mean 122 K (23% of the absolute temperature; +89 K with its sign) in 11 lowest reported temperatures of growth, most of all on the nitrides, against 79 K for guessing their median. In 11 temperatures of decomposition, many only bounds and none on Cu or Ni, it was off by 264 K (51%; +264 K), or 135 K (26%; +84 K) with graphite, against 66 K. Those figures count as 650 °C the 2 that didn't grow below that, and the 7 that didn't decompose (1 with graphite)."], "members": [{"member": "Mo((CH3)3CN)2(N(CH3)2)2", "note": "No temperature can be given in rev-vdW-DF2, r²SCAN+rVV10, optB88-vdW and RPBE. With shared crowding, 498 K. The precursor's carbon has no sink in the model's main runs, so any that stays shuts the face, and limits the growth by assumption. A lack of deposition by the precursor alone, or a window's upper end, is therefore no sign that it's stable. In the other limit, if its carbon can also become graphite with no barrier, which may be too easy, the precursor alone first goes on depositing at 225 °C in rev-vdW-DF2. Only bare C atoms and chains become graphite, so any other fragments can jam the face, and delay that by over 100 K."}, {"member": "Mo(C6H6)2", "note": "No temperature can be given in rev-vdW-DF2, r²SCAN+rVV10, optB88-vdW and RPBE. The precursor's carbon has no sink in the model's main runs, so any that stays shuts the face, and limits the growth by assumption. A lack of deposition by the precursor alone, or a window's upper end, is therefore no sign that it's stable. In the other limit, if its carbon can also become graphite with no barrier, which may be too easy, the precursor alone first goes on depositing at 250 °C in rev-vdW-DF2. Only bare C atoms and chains become graphite, so any other fragments can jam the face, and delay that by over 100 K."}, {"member": "Mo(CH2CHCH2)Cp(CO)2", "note": "No temperature can be given in rev-vdW-DF2, r²SCAN+rVV10, optB88-vdW and RPBE. As the precursor lands, a ligand already lets go of much of its hold on the metal, so its binding includes that, and its first barriers aren't those of the whole molecule. Whether a search finds such a form is partly chance, and can make similar precursors' binding differ by over 2 eV. The precursor's carbon has no sink in the model's main runs, so any that stays shuts the face, and limits the growth by assumption. A lack of deposition by the precursor alone, or a window's upper end, is therefore no sign that it's stable. In the other limit, if its carbon can also become graphite with no barrier, which may be too easy, the precursor alone first goes on depositing at 150 °C in rev-vdW-DF2. Only bare C atoms and chains become graphite, so any other fragments can jam the face, and delay that by over 100 K. Near or below the simulated amounts of O*, DFT's layers rebuild the face or react, so their saturation is unsure, and a real face may go on reacting."}, {"member": "Mo(CO)6", "note": "At 175 to 200 °C in RPBE the deposit rises in step with the precursor's dose, though the precursor alone deposits almost nothing. That run has only the shared steps, and may crowd the precursor's own O, N or Si differently, so either result may be false. The precursor's carbon has no sink in the model's main runs, so any that stays shuts the face, and limits the growth by assumption. A lack of deposition by the precursor alone, or a window's upper end, is therefore no sign that it's stable. In the other limit, if its carbon can also become graphite with no barrier, which may be too easy, the precursor alone first goes on depositing at 100 °C in rev-vdW-DF2. Only bare C atoms and chains become graphite, so any other fragments can jam the face, and delay that by over 100 K. In r²SCAN+rVV10 the equations couldn't be integrated at some temperatures up to 400 °C, which count as giving no growth. Near or below the simulated amounts of O*, DFT's layers rebuild the face or react, so their saturation is unsure, and a real face may go on reacting.", "rev-vdW-DF2": 373.0, "r²SCAN+rVV10": 373.0, "optB88-vdW": 373.0, "RPBE": 498.0}, {"member": "Mo(N(CH3)2)4", "note": "No temperature can be given in rev-vdW-DF2, r²SCAN+rVV10, optB88-vdW and RPBE. With shared crowding, 448 K. The precursor's carbon has no sink in the model's main runs, so any that stays shuts the face, and limits the growth by assumption. A lack of deposition by the precursor alone, or a window's upper end, is therefore no sign that it's stable. In the other limit, if its carbon can also become graphite with no barrier, which may be too easy, the precursor alone first goes on depositing at 225 °C in rev-vdW-DF2. Only bare C atoms and chains become graphite, so any other fragments can jam the face, and delay that by over 100 K. Near or below the simulated amounts of N*, DFT's layers rebuild the face or react, so their saturation is unsure, and a real face may go on reacting."}, {"member": "Mo(PhEt)2", "note": "No temperature can be given in RPBE. Perhaps lower in rev-vdW-DF2 and r²SCAN+rVV10. At 275 and 525 °C in rev-vdW-DF2; 275 and 500 °C in optB88-vdW the deposit rises in step with the precursor's dose, though the precursor alone deposits almost nothing. That run has only the shared steps, and may crowd the precursor's own O, N or Si differently, so either result may be false. As the precursor lands, a ligand already lets go of much of its hold on the metal, so its binding includes that, and its first barriers aren't those of the whole molecule. Whether a search finds such a form is partly chance, and can make similar precursors' binding differ by over 2 eV. The precursor's carbon has no sink in the model's main runs, so any that stays shuts the face, and limits the growth by assumption. A lack of deposition by the precursor alone, or a window's upper end, is therefore no sign that it's stable. In the other limit, if its carbon can also become graphite with no barrier, which may be too easy, the precursor alone first goes on depositing at 50 °C in rev-vdW-DF2. Only bare C atoms and chains become graphite, so any other fragments can jam the face, and delay that by over 100 K."}, {"member": "MoCp(CO)2(NO)", "note": "No temperature can be given in rev-vdW-DF2, r²SCAN+rVV10, optB88-vdW and RPBE. As the precursor lands, a ligand already lets go of much of its hold on the metal, so its binding includes that, and its first barriers aren't those of the whole molecule. Whether a search finds such a form is partly chance, and can make similar precursors' binding differ by over 2 eV. The precursor's carbon has no sink in the model's main runs, so any that stays shuts the face, and limits the growth by assumption. A lack of deposition by the precursor alone, or a window's upper end, is therefore no sign that it's stable. In the other limit, if its carbon can also become graphite with no barrier, which may be too easy, the precursor alone first goes on depositing at 300 °C in rev-vdW-DF2. Only bare C atoms and chains become graphite, so any other fragments can jam the face, and delay that by over 100 K. Near or below the simulated amounts of O*, DFT's layers rebuild the face or react, so their saturation is unsure, and a real face may go on reacting."}, {"member": "MoH2Cp2", "note": "No temperature can be given in rev-vdW-DF2, r²SCAN+rVV10, optB88-vdW and RPBE. As the precursor lands, a ligand already lets go of much of its hold on the metal, so its binding includes that, and its first barriers aren't those of the whole molecule. Whether a search finds such a form is partly chance, and can make similar precursors' binding differ by over 2 eV. The precursor's carbon has no sink in the model's main runs, so any that stays shuts the face, and limits the growth by assumption. A lack of deposition by the precursor alone, or a window's upper end, is therefore no sign that it's stable. In the other limit, if its carbon can also become graphite with no barrier, which may be too easy, the precursor alone first goes on depositing at 125 °C in rev-vdW-DF2. Only bare C atoms and chains become graphite, so any other fragments can jam the face, and delay that by over 100 K."}, {"member": "MoO2(acac)2", "note": "No temperature can be given in rev-vdW-DF2, r²SCAN+rVV10, optB88-vdW and RPBE. As the precursor lands, a ligand already lets go of much of its hold on the metal, so its binding includes that, and its first barriers aren't those of the whole molecule. Whether a search finds such a form is partly chance, and can make similar precursors' binding differ by over 2 eV. The precursor's carbon has no sink in the model's main runs, so any that stays shuts the face, and limits the growth by assumption. A lack of deposition by the precursor alone, or a window's upper end, is therefore no sign that it's stable. In the other limit, if its carbon can also become graphite with no barrier, which may be too easy, the precursor alone first goes on depositing at 475 °C in rev-vdW-DF2. Only bare C atoms and chains become graphite, so any other fragments can jam the face, and delay that by over 100 K. In rev-vdW-DF2 at 175 to 500 and 650 °C the cycles leave over 1.5 units of adsorbed oxide on each nm². Its crowding is from DFT's layers, which from 5 or 6 units a nm² are two storeys of linked oxide, so a real face may go on oxidising. Those curves are unsure among O*, and any oxyhalides keep their footprints. Near or below the simulated amounts of O*, DFT's layers rebuild the face or react, so their saturation is unsure, and a real face may go on reacting."}]}, {"quantity": "the lowest temperature at which one dose of the precursor by itself leaves a C atom a nm² in broken ligands, in K", "methods_and_checks": ["Our own mean-field simulations of thermal ALD on one face of the film, every 25 °C from 50 to 650 °C, with rate constants from plane-wave DFT: rev-vdW-DF2's structures and vibrations, and each functional's single points. Doses are 10 Pa of the precursor for 2 s and 100 Pa of each co-reactant for 10 s. optB88-vdW is close kin to rev-vdW-DF2, and RPBE has no dispersion, which can give a molecule a false barrier to landing. The model has only the film's own surface and buries free carbon only where a quantity says so, so it can miss the decomposition that ends a real window. It assumes that by-products never return, so that an uphill cycle can run, that a dose of Si or B limits itself, and that just one layer of a compound film can react in a cycle, and mixes freely. It also assumes that H and a co-reactant's own species don't crowd the precursor's, though in DFT's layers they do. Many windows rest on that, so a note gives rev-vdW-DF2's value with shared crowding where it differs. Each cycle has its own list of steps, whose choice can change a carbon-bearing precursor's growth hundreds of times, and decide whether there is any. A full layer can jam, since a step's products need their whole size in it, which can give a false lack of growth. Growth can be very sensitive to those sizes: making one residue 7% smaller cut one cycle's a hundredfold, and giving fragments that differ only in H their own sizes, in place of one, moved some onsets by over 200 K, in several functionals alike. Growth counts as the film's where it's near its composition, the precursor doesn't go on depositing with its residues, and no one foreign solid stays favoured, with over one atom a nm² of its foreign elements on the face, through all the doses (in unlimited growth, the precursor's) of the last cycle, or of most of the last ones where they swing. One usually is after some dose, so a real film may be impure. Growth doesn't count as self-limited where a longer dose of the precursor, or of a co-reactant with Al or Zn, was found to raise the deposit steeply, to several layers. All four functionals put every checked deposition from a halide, a carbonyl or RuO4 too far uphill, by about half of its enthalpy's mean size, so a lack of growth, or etching, may be false even where they agree. This model missed our pass mark against published processes (70% of each outcome right, and temperatures within 50 K, better than guessing their median and 75% in order). So did an earlier version, whose cases guided its changes. It ran at its own doses, on flat faces, and is fitted to no case, but wasn't built blind to any. Growth counted, self-limited or not, at any temperature that the paper tried, unless one foreign solid stayed favoured. The figures are rev-vdW-DF2's. Its new cases are too few for a pass. Of 6 processes that grew the metal, it grew it in 3, but all of those are just old cases with one more dose. In 6 that grew an oxide or a nitride, it grew no metal, but nothing else either. For 7 precursors, its temperatures of decomposition were a mean 219 K from the published ones (42% of the absolute temperature; +162 K with its sign), or 120 K (23%; +40 K) if their carbon can become graphite, against 85 K for guessing their median. Many of the published ones are only upper bounds, and one is disputed. On the old cases, which are no test of the changes, it grew the metal in 19 of the 24 that did (RPBE in 4, and rev-vdW-DF2 in 2 if every adsorbate crowds every other), and wrongly in 3 of the 11 that didn't. It was off by 78 K (16%; +58 K) in 18 lowest reported temperatures of growth, against 47 K for guessing, and by 267 K (50%; +255 K) in 8 of decomposition, or 126 K (24%; +37 K) with graphite, against 86 K. Temperatures outside 50 to 650 °C count as those ends, and without graphite 9 of the 15 precursors didn't decompose below 650 °C. Most of the processes that grew the metal burn the ligands of Ru, Rh or Ir, and none confirms the model's growth from a chloride, or of a silicide or an aluminide. The model also missed our pass mark on published processes for Co, Cu, Ni, Pt, W and four nitrides, with no silicide or aluminide among them. They were listed beforehand, but the model was then changed after runs on closely related cycles, and a few weren't calculated. In rev-vdW-DF2 it grew the metal in 13 of 15 that did (7 if every adsorbate crowds every other, and 4 in RPBE), though two of those were only a Cu precursor's own decomposition. The count stayed at 13 until more of nitrogen's steps were added, which made it 14, but that came after these results had been seen, so the gain is no test. It grew the metal in just 2 of 12 more that had been set aside as poorer tests. It grew a conducting nitride in 2 of 10 that did, and only from 450 °C. Of 28 that gave an oxide, another nitride or nothing, it wrongly grew the conductor in 11 (4 with that crowding), and nothing in 14. With O₂ or O₃ as the only co-reactant, all 12 processes of Co, Cu, Ni and W really gave oxides, but it gave the metal in 7. It was off by a mean 122 K (23% of the absolute temperature; +89 K with its sign) in 11 lowest reported temperatures of growth, most of all on the nitrides, against 79 K for guessing their median. In 11 temperatures of decomposition, many only bounds and none on Cu or Ni, it was off by 264 K (51%; +264 K), or 135 K (26%; +84 K) with graphite, against 66 K. Those figures count as 650 °C the 2 that didn't grow below that, and the 7 that didn't decompose (1 with graphite)."], "members": [{"member": "Mo((CH3)3CN)2(N(CH3)2)2", "note": "None up to 923 K in RPBE. Perhaps lower in rev-vdW-DF2, r²SCAN+rVV10 and optB88-vdW. The precursor's carbon has no sink in the model's main runs, so any that stays shuts the face, and limits the growth by assumption. A lack of deposition by the precursor alone, or a window's upper end, is therefore no sign that it's stable. In the other limit, if its carbon can also become graphite with no barrier, which may be too easy, the precursor alone first goes on depositing at 225 °C in rev-vdW-DF2. Only bare C atoms and chains become graphite, so any other fragments can jam the face, and delay that by over 100 K."}, {"member": "Mo(C6H6)2", "note": "None up to 923 K in RPBE. Perhaps lower in rev-vdW-DF2, r²SCAN+rVV10 and optB88-vdW. The precursor's carbon has no sink in the model's main runs, so any that stays shuts the face, and limits the growth by assumption. A lack of deposition by the precursor alone, or a window's upper end, is therefore no sign that it's stable. In the other limit, if its carbon can also become graphite with no barrier, which may be too easy, the precursor alone first goes on depositing at 250 °C in rev-vdW-DF2. Only bare C atoms and chains become graphite, so any other fragments can jam the face, and delay that by over 100 K."}, {"member": "Mo(CH2CHCH2)Cp(CO)2", "note": "Perhaps lower in rev-vdW-DF2, r²SCAN+rVV10, optB88-vdW and RPBE. As the precursor lands, a ligand already lets go of much of its hold on the metal, so its binding includes that, and its first barriers aren't those of the whole molecule. Whether a search finds such a form is partly chance, and can make similar precursors' binding differ by over 2 eV. The precursor's carbon has no sink in the model's main runs, so any that stays shuts the face, and limits the growth by assumption. A lack of deposition by the precursor alone, or a window's upper end, is therefore no sign that it's stable. In the other limit, if its carbon can also become graphite with no barrier, which may be too easy, the precursor alone first goes on depositing at 150 °C in rev-vdW-DF2. Only bare C atoms and chains become graphite, so any other fragments can jam the face, and delay that by over 100 K. Near or below the simulated amounts of O*, DFT's layers rebuild the face or react, so their saturation is unsure, and a real face may go on reacting."}, {"member": "Mo(CO)6", "note": "At 175 to 200 °C in RPBE the deposit rises in step with the precursor's dose, though the precursor alone deposits almost nothing. That run has only the shared steps, and may crowd the precursor's own O, N or Si differently, so either result may be false. The precursor's carbon has no sink in the model's main runs, so any that stays shuts the face, and limits the growth by assumption. A lack of deposition by the precursor alone, or a window's upper end, is therefore no sign that it's stable. In the other limit, if its carbon can also become graphite with no barrier, which may be too easy, the precursor alone first goes on depositing at 100 °C in rev-vdW-DF2. Only bare C atoms and chains become graphite, so any other fragments can jam the face, and delay that by over 100 K. In r²SCAN+rVV10 the equations couldn't be integrated at some temperatures up to 400 °C, which count as giving no growth. Near or below the simulated amounts of O*, DFT's layers rebuild the face or react, so their saturation is unsure, and a real face may go on reacting.", "rev-vdW-DF2": 373.0, "r²SCAN+rVV10": 373.0, "optB88-vdW": 373.0}, {"member": "Mo(N(CH3)2)4", "note": "Perhaps lower in rev-vdW-DF2, r²SCAN+rVV10, optB88-vdW and RPBE. The precursor's carbon has no sink in the model's main runs, so any that stays shuts the face, and limits the growth by assumption. A lack of deposition by the precursor alone, or a window's upper end, is therefore no sign that it's stable. In the other limit, if its carbon can also become graphite with no barrier, which may be too easy, the precursor alone first goes on depositing at 225 °C in rev-vdW-DF2. Only bare C atoms and chains become graphite, so any other fragments can jam the face, and delay that by over 100 K. Near or below the simulated amounts of N*, DFT's layers rebuild the face or react, so their saturation is unsure, and a real face may go on reacting."}, {"member": "Mo(PhEt)2", "note": "None up to 923 K in RPBE. Perhaps lower in rev-vdW-DF2, r²SCAN+rVV10 and optB88-vdW. At 275 and 525 °C in rev-vdW-DF2; 275 and 500 °C in optB88-vdW the deposit rises in step with the precursor's dose, though the precursor alone deposits almost nothing. That run has only the shared steps, and may crowd the precursor's own O, N or Si differently, so either result may be false. As the precursor lands, a ligand already lets go of much of its hold on the metal, so its binding includes that, and its first barriers aren't those of the whole molecule. Whether a search finds such a form is partly chance, and can make similar precursors' binding differ by over 2 eV. The precursor's carbon has no sink in the model's main runs, so any that stays shuts the face, and limits the growth by assumption. A lack of deposition by the precursor alone, or a window's upper end, is therefore no sign that it's stable. In the other limit, if its carbon can also become graphite with no barrier, which may be too easy, the precursor alone first goes on depositing at 50 °C in rev-vdW-DF2. Only bare C atoms and chains become graphite, so any other fragments can jam the face, and delay that by over 100 K."}, {"member": "MoCp(CO)2(NO)", "note": "As the precursor lands, a ligand already lets go of much of its hold on the metal, so its binding includes that, and its first barriers aren't those of the whole molecule. Whether a search finds such a form is partly chance, and can make similar precursors' binding differ by over 2 eV. The precursor's carbon has no sink in the model's main runs, so any that stays shuts the face, and limits the growth by assumption. A lack of deposition by the precursor alone, or a window's upper end, is therefore no sign that it's stable. In the other limit, if its carbon can also become graphite with no barrier, which may be too easy, the precursor alone first goes on depositing at 300 °C in rev-vdW-DF2. Only bare C atoms and chains become graphite, so any other fragments can jam the face, and delay that by over 100 K. Near or below the simulated amounts of O*, DFT's layers rebuild the face or react, so their saturation is unsure, and a real face may go on reacting.", "rev-vdW-DF2": 373.0, "RPBE": 423.0}, {"member": "MoH2Cp2", "note": "Perhaps lower in rev-vdW-DF2, r²SCAN+rVV10, optB88-vdW and RPBE. With shared crowding, 373 K. As the precursor lands, a ligand already lets go of much of its hold on the metal, so its binding includes that, and its first barriers aren't those of the whole molecule. Whether a search finds such a form is partly chance, and can make similar precursors' binding differ by over 2 eV. The precursor's carbon has no sink in the model's main runs, so any that stays shuts the face, and limits the growth by assumption. A lack of deposition by the precursor alone, or a window's upper end, is therefore no sign that it's stable. In the other limit, if its carbon can also become graphite with no barrier, which may be too easy, the precursor alone first goes on depositing at 125 °C in rev-vdW-DF2. Only bare C atoms and chains become graphite, so any other fragments can jam the face, and delay that by over 100 K."}, {"member": "MoO2(acac)2", "note": "Perhaps lower in rev-vdW-DF2, r²SCAN+rVV10, optB88-vdW and RPBE. As the precursor lands, a ligand already lets go of much of its hold on the metal, so its binding includes that, and its first barriers aren't those of the whole molecule. Whether a search finds such a form is partly chance, and can make similar precursors' binding differ by over 2 eV. The precursor's carbon has no sink in the model's main runs, so any that stays shuts the face, and limits the growth by assumption. A lack of deposition by the precursor alone, or a window's upper end, is therefore no sign that it's stable. In the other limit, if its carbon can also become graphite with no barrier, which may be too easy, the precursor alone first goes on depositing at 475 °C in rev-vdW-DF2. Only bare C atoms and chains become graphite, so any other fragments can jam the face, and delay that by over 100 K. In rev-vdW-DF2 at 175 to 500 and 650 °C the cycles leave over 1.5 units of adsorbed oxide on each nm². Its crowding is from DFT's layers, which from 5 or 6 units a nm² are two storeys of linked oxide, so a real face may go on oxidising. Those curves are unsure among O*, and any oxyhalides keep their footprints. Near or below the simulated amounts of O*, DFT's layers rebuild the face or react, so their saturation is unsure, and a real face may go on reacting."}]}, {"quantity": "the lowest temperature at which the precursor by itself goes on depositing if its carbon can also become graphite with no barrier, in K", "methods_and_checks": ["Our own mean-field simulations of thermal ALD on one face of the film, every 25 °C from 50 to 650 °C, with rate constants from plane-wave DFT: rev-vdW-DF2's structures and vibrations, and each functional's single points. Doses are 10 Pa of the precursor for 2 s and 100 Pa of each co-reactant for 10 s. optB88-vdW is close kin to rev-vdW-DF2, and RPBE has no dispersion, which can give a molecule a false barrier to landing. The model has only the film's own surface and buries free carbon only where a quantity says so, so it can miss the decomposition that ends a real window. It assumes that by-products never return, so that an uphill cycle can run, that a dose of Si or B limits itself, and that just one layer of a compound film can react in a cycle, and mixes freely. It also assumes that H and a co-reactant's own species don't crowd the precursor's, though in DFT's layers they do. Many windows rest on that, so a note gives rev-vdW-DF2's value with shared crowding where it differs. Each cycle has its own list of steps, whose choice can change a carbon-bearing precursor's growth hundreds of times, and decide whether there is any. A full layer can jam, since a step's products need their whole size in it, which can give a false lack of growth. Growth can be very sensitive to those sizes: making one residue 7% smaller cut one cycle's a hundredfold, and giving fragments that differ only in H their own sizes, in place of one, moved some onsets by over 200 K, in several functionals alike. Growth counts as the film's where it's near its composition, the precursor doesn't go on depositing with its residues, and no one foreign solid stays favoured, with over one atom a nm² of its foreign elements on the face, through all the doses (in unlimited growth, the precursor's) of the last cycle, or of most of the last ones where they swing. One usually is after some dose, so a real film may be impure. Growth doesn't count as self-limited where a longer dose of the precursor, or of a co-reactant with Al or Zn, was found to raise the deposit steeply, to several layers. All four functionals put every checked deposition from a halide, a carbonyl or RuO4 too far uphill, by about half of its enthalpy's mean size, so a lack of growth, or etching, may be false even where they agree. This model missed our pass mark against published processes (70% of each outcome right, and temperatures within 50 K, better than guessing their median and 75% in order). So did an earlier version, whose cases guided its changes. It ran at its own doses, on flat faces, and is fitted to no case, but wasn't built blind to any. Growth counted, self-limited or not, at any temperature that the paper tried, unless one foreign solid stayed favoured. The figures are rev-vdW-DF2's. Its new cases are too few for a pass. Of 6 processes that grew the metal, it grew it in 3, but all of those are just old cases with one more dose. In 6 that grew an oxide or a nitride, it grew no metal, but nothing else either. For 7 precursors, its temperatures of decomposition were a mean 219 K from the published ones (42% of the absolute temperature; +162 K with its sign), or 120 K (23%; +40 K) if their carbon can become graphite, against 85 K for guessing their median. Many of the published ones are only upper bounds, and one is disputed. On the old cases, which are no test of the changes, it grew the metal in 19 of the 24 that did (RPBE in 4, and rev-vdW-DF2 in 2 if every adsorbate crowds every other), and wrongly in 3 of the 11 that didn't. It was off by 78 K (16%; +58 K) in 18 lowest reported temperatures of growth, against 47 K for guessing, and by 267 K (50%; +255 K) in 8 of decomposition, or 126 K (24%; +37 K) with graphite, against 86 K. Temperatures outside 50 to 650 °C count as those ends, and without graphite 9 of the 15 precursors didn't decompose below 650 °C. Most of the processes that grew the metal burn the ligands of Ru, Rh or Ir, and none confirms the model's growth from a chloride, or of a silicide or an aluminide. The model also missed our pass mark on published processes for Co, Cu, Ni, Pt, W and four nitrides, with no silicide or aluminide among them. They were listed beforehand, but the model was then changed after runs on closely related cycles, and a few weren't calculated. In rev-vdW-DF2 it grew the metal in 13 of 15 that did (7 if every adsorbate crowds every other, and 4 in RPBE), though two of those were only a Cu precursor's own decomposition. The count stayed at 13 until more of nitrogen's steps were added, which made it 14, but that came after these results had been seen, so the gain is no test. It grew the metal in just 2 of 12 more that had been set aside as poorer tests. It grew a conducting nitride in 2 of 10 that did, and only from 450 °C. Of 28 that gave an oxide, another nitride or nothing, it wrongly grew the conductor in 11 (4 with that crowding), and nothing in 14. With O₂ or O₃ as the only co-reactant, all 12 processes of Co, Cu, Ni and W really gave oxides, but it gave the metal in 7. It was off by a mean 122 K (23% of the absolute temperature; +89 K with its sign) in 11 lowest reported temperatures of growth, most of all on the nitrides, against 79 K for guessing their median. In 11 temperatures of decomposition, many only bounds and none on Cu or Ni, it was off by 264 K (51%; +264 K), or 135 K (26%; +84 K) with graphite, against 66 K. Those figures count as 650 °C the 2 that didn't grow below that, and the 7 that didn't decompose (1 with graphite)."], "members": [{"member": "Mo((CH3)3CN)2(N(CH3)2)2", "note": "No temperature can be given in RPBE. The precursor's carbon has no sink in the model's main runs, so any that stays shuts the face, and limits the growth by assumption. A lack of deposition by the precursor alone, or a window's upper end, is therefore no sign that it's stable. In the other limit, if its carbon can also become graphite with no barrier, which may be too easy, the precursor alone first goes on depositing at 225 °C in rev-vdW-DF2. Only bare C atoms and chains become graphite, so any other fragments can jam the face, and delay that by over 100 K.", "rev-vdW-DF2": 498.0, "r²SCAN+rVV10": 523.0, "optB88-vdW": 523.0}, {"member": "Mo(C6H6)2", "note": "No temperature can be given in RPBE. The precursor's carbon has no sink in the model's main runs, so any that stays shuts the face, and limits the growth by assumption. A lack of deposition by the precursor alone, or a window's upper end, is therefore no sign that it's stable. In the other limit, if its carbon can also become graphite with no barrier, which may be too easy, the precursor alone first goes on depositing at 250 °C in rev-vdW-DF2. Only bare C atoms and chains become graphite, so any other fragments can jam the face, and delay that by over 100 K.", "rev-vdW-DF2": 523.0, "r²SCAN+rVV10": 573.0, "optB88-vdW": 498.0}, {"member": "Mo(CH2CHCH2)Cp(CO)2", "note": "No temperature can be given in RPBE. With shared crowding, 448 K. As the precursor lands, a ligand already lets go of much of its hold on the metal, so its binding includes that, and its first barriers aren't those of the whole molecule. Whether a search finds such a form is partly chance, and can make similar precursors' binding differ by over 2 eV. The precursor's carbon has no sink in the model's main runs, so any that stays shuts the face, and limits the growth by assumption. A lack of deposition by the precursor alone, or a window's upper end, is therefore no sign that it's stable. In the other limit, if its carbon can also become graphite with no barrier, which may be too easy, the precursor alone first goes on depositing at 150 °C in rev-vdW-DF2. Only bare C atoms and chains become graphite, so any other fragments can jam the face, and delay that by over 100 K. Near or below the simulated amounts of O*, DFT's layers rebuild the face or react, so their saturation is unsure, and a real face may go on reacting.", "rev-vdW-DF2": 423.0, "r²SCAN+rVV10": 423.0, "optB88-vdW": 423.0}, {"member": "Mo(CO)6", "note": "At 175 to 200 °C in RPBE the deposit rises in step with the precursor's dose, though the precursor alone deposits almost nothing. That run has only the shared steps, and may crowd the precursor's own O, N or Si differently, so either result may be false. The precursor's carbon has no sink in the model's main runs, so any that stays shuts the face, and limits the growth by assumption. A lack of deposition by the precursor alone, or a window's upper end, is therefore no sign that it's stable. In the other limit, if its carbon can also become graphite with no barrier, which may be too easy, the precursor alone first goes on depositing at 100 °C in rev-vdW-DF2. Only bare C atoms and chains become graphite, so any other fragments can jam the face, and delay that by over 100 K. In r²SCAN+rVV10 the equations couldn't be integrated at some temperatures up to 400 °C, which count as giving no growth. Near or below the simulated amounts of O*, DFT's layers rebuild the face or react, so their saturation is unsure, and a real face may go on reacting.", "rev-vdW-DF2": 373.0, "r²SCAN+rVV10": 373.0, "optB88-vdW": 373.0, "RPBE": 498.0}, {"member": "Mo(N(CH3)2)4", "note": "No temperature can be given in RPBE. Perhaps lower in optB88-vdW. The precursor's carbon has no sink in the model's main runs, so any that stays shuts the face, and limits the growth by assumption. A lack of deposition by the precursor alone, or a window's upper end, is therefore no sign that it's stable. In the other limit, if its carbon can also become graphite with no barrier, which may be too easy, the precursor alone first goes on depositing at 225 °C in rev-vdW-DF2. Only bare C atoms and chains become graphite, so any other fragments can jam the face, and delay that by over 100 K. Near or below the simulated amounts of N*, DFT's layers rebuild the face or react, so their saturation is unsure, and a real face may go on reacting.", "rev-vdW-DF2": 498.0, "r²SCAN+rVV10": 523.0}, {"member": "Mo(PhEt)2", "note": "No temperature can be given in RPBE. Perhaps lower in rev-vdW-DF2 and r²SCAN+rVV10. At 275 and 525 °C in rev-vdW-DF2; 275 and 500 °C in optB88-vdW the deposit rises in step with the precursor's dose, though the precursor alone deposits almost nothing. That run has only the shared steps, and may crowd the precursor's own O, N or Si differently, so either result may be false. As the precursor lands, a ligand already lets go of much of its hold on the metal, so its binding includes that, and its first barriers aren't those of the whole molecule. Whether a search finds such a form is partly chance, and can make similar precursors' binding differ by over 2 eV. The precursor's carbon has no sink in the model's main runs, so any that stays shuts the face, and limits the growth by assumption. A lack of deposition by the precursor alone, or a window's upper end, is therefore no sign that it's stable. In the other limit, if its carbon can also become graphite with no barrier, which may be too easy, the precursor alone first goes on depositing at 50 °C in rev-vdW-DF2. Only bare C atoms and chains become graphite, so any other fragments can jam the face, and delay that by over 100 K."}, {"member": "MoCp(CO)2(NO)", "note": "With shared crowding, 598 K. As the precursor lands, a ligand already lets go of much of its hold on the metal, so its binding includes that, and its first barriers aren't those of the whole molecule. Whether a search finds such a form is partly chance, and can make similar precursors' binding differ by over 2 eV. The precursor's carbon has no sink in the model's main runs, so any that stays shuts the face, and limits the growth by assumption. A lack of deposition by the precursor alone, or a window's upper end, is therefore no sign that it's stable. In the other limit, if its carbon can also become graphite with no barrier, which may be too easy, the precursor alone first goes on depositing at 300 °C in rev-vdW-DF2. Only bare C atoms and chains become graphite, so any other fragments can jam the face, and delay that by over 100 K. Near or below the simulated amounts of O*, DFT's layers rebuild the face or react, so their saturation is unsure, and a real face may go on reacting.", "rev-vdW-DF2": 573.0, "r²SCAN+rVV10": 598.0, "optB88-vdW": 498.0, "RPBE": 673.0}, {"member": "MoH2Cp2", "note": "As the precursor lands, a ligand already lets go of much of its hold on the metal, so its binding includes that, and its first barriers aren't those of the whole molecule. Whether a search finds such a form is partly chance, and can make similar precursors' binding differ by over 2 eV. The precursor's carbon has no sink in the model's main runs, so any that stays shuts the face, and limits the growth by assumption. A lack of deposition by the precursor alone, or a window's upper end, is therefore no sign that it's stable. In the other limit, if its carbon can also become graphite with no barrier, which may be too easy, the precursor alone first goes on depositing at 125 °C in rev-vdW-DF2. Only bare C atoms and chains become graphite, so any other fragments can jam the face, and delay that by over 100 K.", "r²SCAN+rVV10": 423.0, "optB88-vdW": 423.0, "RPBE": 448.0}, {"member": "MoO2(acac)2", "note": "As the precursor lands, a ligand already lets go of much of its hold on the metal, so its binding includes that, and its first barriers aren't those of the whole molecule. Whether a search finds such a form is partly chance, and can make similar precursors' binding differ by over 2 eV. The precursor's carbon has no sink in the model's main runs, so any that stays shuts the face, and limits the growth by assumption. A lack of deposition by the precursor alone, or a window's upper end, is therefore no sign that it's stable. In the other limit, if its carbon can also become graphite with no barrier, which may be too easy, the precursor alone first goes on depositing at 475 °C in rev-vdW-DF2. Only bare C atoms and chains become graphite, so any other fragments can jam the face, and delay that by over 100 K. In rev-vdW-DF2 at 175 to 500 and 650 °C the cycles leave over 1.5 units of adsorbed oxide on each nm². Its crowding is from DFT's layers, which from 5 or 6 units a nm² are two storeys of linked oxide, so a real face may go on oxidising. Those curves are unsure among O*, and any oxyhalides keep their footprints. Near or below the simulated amounts of O*, DFT's layers rebuild the face or react, so their saturation is unsure, and a real face may go on reacting.", "rev-vdW-DF2": 748.0, "r²SCAN+rVV10": 773.0, "optB88-vdW": 548.0, "RPBE": 623.0}]}, {"quantity": "the width of the film's window of self-limited growth up to 400 °C, in K (25 for each temperature in it)", "methods_and_checks": ["Our own mean-field simulations of thermal ALD on one face of the film, every 25 °C from 50 to 650 °C, with rate constants from plane-wave DFT: rev-vdW-DF2's structures and vibrations, and each functional's single points. Doses are 10 Pa of the precursor for 2 s and 100 Pa of each co-reactant for 10 s. optB88-vdW is close kin to rev-vdW-DF2, and RPBE has no dispersion, which can give a molecule a false barrier to landing. The model has only the film's own surface and buries free carbon only where a quantity says so, so it can miss the decomposition that ends a real window. It assumes that by-products never return, so that an uphill cycle can run, that a dose of Si or B limits itself, and that just one layer of a compound film can react in a cycle, and mixes freely. It also assumes that H and a co-reactant's own species don't crowd the precursor's, though in DFT's layers they do. Many windows rest on that, so a note gives rev-vdW-DF2's value with shared crowding where it differs. Each cycle has its own list of steps, whose choice can change a carbon-bearing precursor's growth hundreds of times, and decide whether there is any. A full layer can jam, since a step's products need their whole size in it, which can give a false lack of growth. Growth can be very sensitive to those sizes: making one residue 7% smaller cut one cycle's a hundredfold, and giving fragments that differ only in H their own sizes, in place of one, moved some onsets by over 200 K, in several functionals alike. Growth counts as the film's where it's near its composition, the precursor doesn't go on depositing with its residues, and no one foreign solid stays favoured, with over one atom a nm² of its foreign elements on the face, through all the doses (in unlimited growth, the precursor's) of the last cycle, or of most of the last ones where they swing. One usually is after some dose, so a real film may be impure. Growth doesn't count as self-limited where a longer dose of the precursor, or of a co-reactant with Al or Zn, was found to raise the deposit steeply, to several layers. All four functionals put every checked deposition from a halide, a carbonyl or RuO4 too far uphill, by about half of its enthalpy's mean size, so a lack of growth, or etching, may be false even where they agree. This model missed our pass mark against published processes (70% of each outcome right, and temperatures within 50 K, better than guessing their median and 75% in order). So did an earlier version, whose cases guided its changes. It ran at its own doses, on flat faces, and is fitted to no case, but wasn't built blind to any. Growth counted, self-limited or not, at any temperature that the paper tried, unless one foreign solid stayed favoured. The figures are rev-vdW-DF2's. Its new cases are too few for a pass. Of 6 processes that grew the metal, it grew it in 3, but all of those are just old cases with one more dose. In 6 that grew an oxide or a nitride, it grew no metal, but nothing else either. For 7 precursors, its temperatures of decomposition were a mean 219 K from the published ones (42% of the absolute temperature; +162 K with its sign), or 120 K (23%; +40 K) if their carbon can become graphite, against 85 K for guessing their median. Many of the published ones are only upper bounds, and one is disputed. On the old cases, which are no test of the changes, it grew the metal in 19 of the 24 that did (RPBE in 4, and rev-vdW-DF2 in 2 if every adsorbate crowds every other), and wrongly in 3 of the 11 that didn't. It was off by 78 K (16%; +58 K) in 18 lowest reported temperatures of growth, against 47 K for guessing, and by 267 K (50%; +255 K) in 8 of decomposition, or 126 K (24%; +37 K) with graphite, against 86 K. Temperatures outside 50 to 650 °C count as those ends, and without graphite 9 of the 15 precursors didn't decompose below 650 °C. Most of the processes that grew the metal burn the ligands of Ru, Rh or Ir, and none confirms the model's growth from a chloride, or of a silicide or an aluminide. The model also missed our pass mark on published processes for Co, Cu, Ni, Pt, W and four nitrides, with no silicide or aluminide among them. They were listed beforehand, but the model was then changed after runs on closely related cycles, and a few weren't calculated. In rev-vdW-DF2 it grew the metal in 13 of 15 that did (7 if every adsorbate crowds every other, and 4 in RPBE), though two of those were only a Cu precursor's own decomposition. The count stayed at 13 until more of nitrogen's steps were added, which made it 14, but that came after these results had been seen, so the gain is no test. It grew the metal in just 2 of 12 more that had been set aside as poorer tests. It grew a conducting nitride in 2 of 10 that did, and only from 450 °C. Of 28 that gave an oxide, another nitride or nothing, it wrongly grew the conductor in 11 (4 with that crowding), and nothing in 14. With O₂ or O₃ as the only co-reactant, all 12 processes of Co, Cu, Ni and W really gave oxides, but it gave the metal in 7. It was off by a mean 122 K (23% of the absolute temperature; +89 K with its sign) in 11 lowest reported temperatures of growth, most of all on the nitrides, against 79 K for guessing their median. In 11 temperatures of decomposition, many only bounds and none on Cu or Ni, it was off by 264 K (51%; +264 K), or 135 K (26%; +84 K) with graphite, against 66 K. Those figures count as 650 °C the 2 that didn't grow below that, and the 7 that didn't decompose (1 with graphite)."], "members": [{"member": "Mo((CH3)3CN)2(N(CH3)2)2", "note": "With shared crowding, 0 K. The precursor's own deposition leaves 0 K of rev-vdW-DF2's window if its carbon can also become graphite with no barrier. At 400 °C rev-vdW-DF2 favours solid MoC after Mo((CH3)3CN)2(N(CH3)2)2, by 0.28 eV an atom; and MoO2 after O3, by 1.52 eV an atom. The model keeps such atoms on top, for another dose to remove, so a real film may be less pure, or that solid. The precursor's carbon has no sink in the model's main runs, so any that stays shuts the face, and limits the growth by assumption. A lack of deposition by the precursor alone, or a window's upper end, is therefore no sign that it's stable. In the other limit, if its carbon can also become graphite with no barrier, which may be too easy, the precursor alone first goes on depositing at 225 °C in rev-vdW-DF2. Only bare C atoms and chains become graphite, so any other fragments can jam the face, and delay that by over 100 K. MoO3 leaves as fast as its vapour pressure in the model allows at 625 to 650 °C in rev-vdW-DF2; 300 to 375 °C in RPBE. That rate is an upper bound, and the pressure can be several powers of ten off, so any etching, onset or end of growth there is unsure. At 325 °C in RPBE the cycles don't settle, but swing, and their mean is given. Such swings need the model's uniform layer, and may not be real. Up to 400 °C the film is etched as MoO3 in only some functionals (325 to 400 °C in RPBE), so that may be their error. At 325 °C that gas's vapour pressure is about 1e-17 Pa in rev-vdW-DF2, 1e-21 Pa in r²SCAN+rVV10, 1e-19 Pa in optB88-vdW and 1e-6 Pa in RPBE. Near or below the simulated amounts of O*, DFT's layers rebuild the face or react, so their saturation is unsure, and a real face may go on reacting.", "optB88-vdW": 0.0, "RPBE": 0.0}, {"member": "Mo(C6H6)2", "note": "With shared crowding, 0 K. The precursor's own deposition leaves 25 K of rev-vdW-DF2's window if its carbon can also become graphite with no barrier. At 350 °C rev-vdW-DF2 favours solid C after Mo(C6H6)2, by 0.86 eV an atom; and MoO2 after O3, by 1.56 eV an atom. The model keeps such atoms on top, for another dose to remove, so a real film may be less pure, or that solid. The precursor's carbon has no sink in the model's main runs, so any that stays shuts the face, and limits the growth by assumption. A lack of deposition by the precursor alone, or a window's upper end, is therefore no sign that it's stable. In the other limit, if its carbon can also become graphite with no barrier, which may be too easy, the precursor alone first goes on depositing at 250 °C in rev-vdW-DF2. Only bare C atoms and chains become graphite, so any other fragments can jam the face, and delay that by over 100 K. MoO3 leaves as fast as its vapour pressure in the model allows at 625 to 650 °C in rev-vdW-DF2; 300 to 375 °C in RPBE. That rate is an upper bound, and the pressure can be several powers of ten off, so any etching, onset or end of growth there is unsure. At 325 °C in RPBE the cycles don't settle, but swing, and their mean is given. Such swings need the model's uniform layer, and may not be real. Up to 400 °C the film is etched as MoO3 in only some functionals (325 to 400 °C in RPBE), so that may be their error. At 325 °C that gas's vapour pressure is about 1e-17 Pa in rev-vdW-DF2, 1e-21 Pa in r²SCAN+rVV10, 1e-19 Pa in optB88-vdW and 1e-6 Pa in RPBE. Near or below the simulated amounts of O*, DFT's layers rebuild the face or react, so their saturation is unsure, and a real face may go on reacting.", "rev-vdW-DF2": 125.0, "r²SCAN+rVV10": 75.0, "optB88-vdW": 75.0, "RPBE": 0.0}, {"member": "Mo(CH2CHCH2)Cp(CO)2", "note": "With shared crowding, 0 K. The precursor's own deposition leaves 0 K of rev-vdW-DF2's window if its carbon can also become graphite with no barrier. At 350 °C rev-vdW-DF2 favours solid C after Mo(CH2CHCH2)Cp(CO)2, by 0.54 eV an atom; and MoO2 after O3, by 1.56 eV an atom. The model keeps such atoms on top, for another dose to remove, so a real film may be less pure, or that solid. As the precursor lands, a ligand already lets go of much of its hold on the metal, so its binding includes that, and its first barriers aren't those of the whole molecule. Whether a search finds such a form is partly chance, and can make similar precursors' binding differ by over 2 eV. The precursor's carbon has no sink in the model's main runs, so any that stays shuts the face, and limits the growth by assumption. A lack of deposition by the precursor alone, or a window's upper end, is therefore no sign that it's stable. In the other limit, if its carbon can also become graphite with no barrier, which may be too easy, the precursor alone first goes on depositing at 150 °C in rev-vdW-DF2. Only bare C atoms and chains become graphite, so any other fragments can jam the face, and delay that by over 100 K. MoO3 leaves as fast as its vapour pressure in the model allows at 625 to 650 °C in rev-vdW-DF2; 300 to 375 °C in RPBE. That rate is an upper bound, and the pressure can be several powers of ten off, so any etching, onset or end of growth there is unsure. At 325 °C in RPBE the cycles don't settle, but swing, and their mean is given. Such swings need the model's uniform layer, and may not be real. Up to 400 °C the film is etched as MoO3 in only some functionals (350 to 400 °C in RPBE), so that may be their error. At 350 °C that gas's vapour pressure is about 1e-16 Pa in rev-vdW-DF2, 1e-20 Pa in r²SCAN+rVV10, 1e-17 Pa in optB88-vdW and 1e-5 Pa in RPBE. Near or below the simulated amounts of O*, DFT's layers rebuild the face or react, so their saturation is unsure, and a real face may go on reacting.", "rev-vdW-DF2": 125.0, "r²SCAN+rVV10": 75.0, "optB88-vdW": 75.0}, {"member": "Mo(CO)6", "note": "At 175 to 200 °C in RPBE the deposit rises in step with the precursor's dose, though the precursor alone deposits almost nothing. That run has only the shared steps, and may crowd the precursor's own O, N or Si differently, so either result may be false. The precursor's carbon has no sink in the model's main runs, so any that stays shuts the face, and limits the growth by assumption. A lack of deposition by the precursor alone, or a window's upper end, is therefore no sign that it's stable. In the other limit, if its carbon can also become graphite with no barrier, which may be too easy, the precursor alone first goes on depositing at 100 °C in rev-vdW-DF2. Only bare C atoms and chains become graphite, so any other fragments can jam the face, and delay that by over 100 K. In r²SCAN+rVV10 the equations couldn't be integrated at some temperatures up to 400 °C, which count as giving no growth. MoO3 leaves as fast as its vapour pressure in the model allows at 625 to 650 °C in rev-vdW-DF2; 300 to 375 °C in RPBE. That rate is an upper bound, and the pressure can be several powers of ten off, so any etching, onset or end of growth there is unsure. Near or below the simulated amounts of O*, DFT's layers rebuild the face or react, so their saturation is unsure, and a real face may go on reacting.", "rev-vdW-DF2": 0.0, "r²SCAN+rVV10": 0.0, "optB88-vdW": 0.0, "RPBE": 0.0}, {"member": "Mo(N(CH3)2)4", "note": "With shared crowding, 0 K. The precursor's own deposition leaves 0 K of rev-vdW-DF2's window if its carbon can also become graphite with no barrier. At 375 °C rev-vdW-DF2 favours solid MoC after Mo(N(CH3)2)4, by 0.30 eV an atom; and MoO2 after O3, by 1.54 eV an atom. The model keeps such atoms on top, for another dose to remove, so a real film may be less pure, or that solid. The precursor's carbon has no sink in the model's main runs, so any that stays shuts the face, and limits the growth by assumption. A lack of deposition by the precursor alone, or a window's upper end, is therefore no sign that it's stable. In the other limit, if its carbon can also become graphite with no barrier, which may be too easy, the precursor alone first goes on depositing at 225 °C in rev-vdW-DF2. Only bare C atoms and chains become graphite, so any other fragments can jam the face, and delay that by over 100 K. MoO3 leaves as fast as its vapour pressure in the model allows at 625 to 650 °C in rev-vdW-DF2; 300 to 375 °C in RPBE. That rate is an upper bound, and the pressure can be several powers of ten off, so any etching, onset or end of growth there is unsure. Up to 400 °C the film is etched as MoO3 in only some functionals (325 to 400 °C in RPBE), so that may be their error. At 325 °C that gas's vapour pressure is about 1e-17 Pa in rev-vdW-DF2, 1e-21 Pa in r²SCAN+rVV10, 1e-19 Pa in optB88-vdW and 1e-6 Pa in RPBE. Near or below the simulated amounts of N* and O*, DFT's layers rebuild the face or react, so their saturation is unsure, and a real face may go on reacting.", "rev-vdW-DF2": 75.0, "RPBE": 0.0}, {"member": "Mo(PhEt)2", "note": "With shared crowding, 0 K. The precursor's own deposition leaves 0 K of rev-vdW-DF2's window if its carbon can also become graphite with no barrier. At 375 °C rev-vdW-DF2 favours solid MoC after Mo(PhEt)2, by 0.30 eV an atom; and MoO2 after O3, by 1.54 eV an atom. The model keeps such atoms on top, for another dose to remove, so a real film may be less pure, or that solid. At 275 and 525 °C in rev-vdW-DF2; 275 and 500 °C in optB88-vdW the deposit rises in step with the precursor's dose, though the precursor alone deposits almost nothing. That run has only the shared steps, and may crowd the precursor's own O, N or Si differently, so either result may be false. As the precursor lands, a ligand already lets go of much of its hold on the metal, so its binding includes that, and its first barriers aren't those of the whole molecule. Whether a search finds such a form is partly chance, and can make similar precursors' binding differ by over 2 eV. The precursor's carbon has no sink in the model's main runs, so any that stays shuts the face, and limits the growth by assumption. A lack of deposition by the precursor alone, or a window's upper end, is therefore no sign that it's stable. In the other limit, if its carbon can also become graphite with no barrier, which may be too easy, the precursor alone first goes on depositing at 50 °C in rev-vdW-DF2. Only bare C atoms and chains become graphite, so any other fragments can jam the face, and delay that by over 100 K. MoO3 leaves as fast as its vapour pressure in the model allows at 625 to 650 °C in rev-vdW-DF2; 300 to 375 °C in RPBE. That rate is an upper bound, and the pressure can be several powers of ten off, so any etching, onset or end of growth there is unsure. Growth counts as self-limited at 425 to 550 °C in r²SCAN+rVV10; 425 to 475 °C in optB88-vdW, though it's unlimited at a lower temperature. Only thresholds tell the two apart, so it may still rise in step with the dose. Growth counts as self-limited at 400 to 475 °C in rev-vdW-DF2, but may not be saturated, since at up to 100 K less the deposit rises steeply with a longer dose. At 325 °C in RPBE the cycles don't settle, but swing, and their mean is given. Such swings need the model's uniform layer, and may not be real. Up to 400 °C the film is etched as MoO3 in only some functionals (325 to 400 °C in RPBE), so that may be their error. At 325 °C that gas's vapour pressure is about 1e-17 Pa in rev-vdW-DF2, 1e-21 Pa in r²SCAN+rVV10, 1e-19 Pa in optB88-vdW and 1e-6 Pa in RPBE. Near or below the simulated amounts of O*, DFT's layers rebuild the face or react, so their saturation is unsure, and a real face may go on reacting.", "rev-vdW-DF2": 25.0, "r²SCAN+rVV10": 0.0, "optB88-vdW": 0.0, "RPBE": 0.0}, {"member": "MoCp(CO)2(NO)", "note": "With shared crowding, 0 K. The precursor's own deposition leaves 0 K of rev-vdW-DF2's window if its carbon can also become graphite with no barrier. At 375 °C rev-vdW-DF2 favours solid C after MoCp(CO)2(NO), by 0.74 eV an atom; and MoO2 after O3, by 1.54 eV an atom. The model keeps such atoms on top, for another dose to remove, so a real film may be less pure, or that solid. As the precursor lands, a ligand already lets go of much of its hold on the metal, so its binding includes that, and its first barriers aren't those of the whole molecule. Whether a search finds such a form is partly chance, and can make similar precursors' binding differ by over 2 eV. The precursor's carbon has no sink in the model's main runs, so any that stays shuts the face, and limits the growth by assumption. A lack of deposition by the precursor alone, or a window's upper end, is therefore no sign that it's stable. In the other limit, if its carbon can also become graphite with no barrier, which may be too easy, the precursor alone first goes on depositing at 300 °C in rev-vdW-DF2. Only bare C atoms and chains become graphite, so any other fragments can jam the face, and delay that by over 100 K. MoO3 leaves as fast as its vapour pressure in the model allows at 625 to 650 °C in rev-vdW-DF2; 300 to 375 °C in RPBE. That rate is an upper bound, and the pressure can be several powers of ten off, so any etching, onset or end of growth there is unsure. At 325 °C in RPBE the cycles don't settle, but swing, and their mean is given. Such swings need the model's uniform layer, and may not be real. Up to 400 °C the film is etched as MoO3 in only some functionals (375 °C in RPBE), so that may be their error. At 375 °C that gas's vapour pressure is about 1e-15 Pa in rev-vdW-DF2, 1e-18 Pa in r²SCAN+rVV10, 1e-16 Pa in optB88-vdW and 1e-4 Pa in RPBE. Near or below the simulated amounts of O*, DFT's layers rebuild the face or react, so their saturation is unsure, and a real face may go on reacting.", "rev-vdW-DF2": 100.0, "r²SCAN+rVV10": 75.0, "optB88-vdW": 75.0, "RPBE": 75.0}, {"member": "MoH2Cp2", "note": "With shared crowding, 0 K. The precursor's own deposition leaves 0 K of rev-vdW-DF2's window if its carbon can also become graphite with no barrier. At 350 °C rev-vdW-DF2 favours solid C after MoH2Cp2, by 1.21 eV an atom; and MoO2 after O3, by 1.56 eV an atom. The model keeps such atoms on top, for another dose to remove, so a real film may be less pure, or that solid. As the precursor lands, a ligand already lets go of much of its hold on the metal, so its binding includes that, and its first barriers aren't those of the whole molecule. Whether a search finds such a form is partly chance, and can make similar precursors' binding differ by over 2 eV. The precursor's carbon has no sink in the model's main runs, so any that stays shuts the face, and limits the growth by assumption. A lack of deposition by the precursor alone, or a window's upper end, is therefore no sign that it's stable. In the other limit, if its carbon can also become graphite with no barrier, which may be too easy, the precursor alone first goes on depositing at 125 °C in rev-vdW-DF2. Only bare C atoms and chains become graphite, so any other fragments can jam the face, and delay that by over 100 K. MoO3 leaves as fast as its vapour pressure in the model allows at 625 to 650 °C in rev-vdW-DF2; 300 to 375 °C in RPBE. That rate is an upper bound, and the pressure can be several powers of ten off, so any etching, onset or end of growth there is unsure. At 325 °C in RPBE the cycles don't settle, but swing, and their mean is given. Such swings need the model's uniform layer, and may not be real. Up to 400 °C the film is etched as MoO3 in only some functionals (350 to 400 °C in RPBE), so that may be their error. At 350 °C that gas's vapour pressure is about 1e-16 Pa in rev-vdW-DF2, 1e-20 Pa in r²SCAN+rVV10, 1e-17 Pa in optB88-vdW and 1e-5 Pa in RPBE. Near or below the simulated amounts of O*, DFT's layers rebuild the face or react, so their saturation is unsure, and a real face may go on reacting.", "rev-vdW-DF2": 125.0, "r²SCAN+rVV10": 75.0, "optB88-vdW": 100.0, "RPBE": 25.0}, {"member": "MoO2(acac)2", "note": "With shared crowding, 0 K. At 400 °C rev-vdW-DF2 favours solid C after MoO2(acac)2, by 0.56 eV an atom; and C after O3, by 3.17 eV an atom. The model keeps such atoms on top, for another dose to remove, so a real film may be less pure, or that solid. As the precursor lands, a ligand already lets go of much of its hold on the metal, so its binding includes that, and its first barriers aren't those of the whole molecule. Whether a search finds such a form is partly chance, and can make similar precursors' binding differ by over 2 eV. The precursor's carbon has no sink in the model's main runs, so any that stays shuts the face, and limits the growth by assumption. A lack of deposition by the precursor alone, or a window's upper end, is therefore no sign that it's stable. In the other limit, if its carbon can also become graphite with no barrier, which may be too easy, the precursor alone first goes on depositing at 475 °C in rev-vdW-DF2. Only bare C atoms and chains become graphite, so any other fragments can jam the face, and delay that by over 100 K. MoO2 or MoO3 leaves as fast as its vapour pressure in the model allows at 325 to 350 and 625 to 650 °C in RPBE. That rate is an upper bound, and the pressure can be several powers of ten off, so any etching, onset or end of growth there is unsure. At 400 °C in r²SCAN+rVV10 the cycles don't settle, but swing, and their mean is given. Such swings need the model's uniform layer, and may not be real. Up to 400 °C the film is etched as MoO3 in only some functionals (325 to 400 °C in RPBE), so that may be their error. At 325 °C that gas's vapour pressure is about 1e-17 Pa in rev-vdW-DF2, 1e-21 Pa in r²SCAN+rVV10, 1e-19 Pa in optB88-vdW and 1e-6 Pa in RPBE. In rev-vdW-DF2 at 175 to 500 and 650 °C the cycles leave over 1.5 units of adsorbed oxide on each nm². Its crowding is from DFT's layers, which from 5 or 6 units a nm² are two storeys of linked oxide, so a real face may go on oxidising. Those curves are unsure among O*, and any oxyhalides keep their footprints. Near or below the simulated amounts of O*, DFT's layers rebuild the face or react, so their saturation is unsure, and a real face may go on reacting.", "rev-vdW-DF2": 25.0, "r²SCAN+rVV10": 0.0, "optB88-vdW": 0.0, "RPBE": 0.0}]}]}